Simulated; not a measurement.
{"property": "segregation of a dopant, solute or vacancy to a planar fault", "host": "Mo", "host_structure": "bcc", "fault": "top of the slip by 1/2[1 1 -1] on (1 1 2)", "guest": "Sb on a site of Mo", "series": ["Guests on sites of Mo at the top of the slip by 1/2[1 1 -1] on (1 1 2) in bcc Mo"], "definition": "A segregation energy is that of the cell with the guest at a site, less that with it at the reference, 11.0 Å from the fault's middle. A negative one means that the fault binds the guest. The crystal has slipped by 0.43 of the vector, where its energy is highest, so a negative one lowers the barrier to slip.", "method": "r²SCAN, with plane waves and PAW, in a fixed periodic cell of 102 sites, in which the faults lie 22 Å apart and the guest 8.9 Å from its images. The learned potential PET-MAD, which knows no charge, relaxed 15 starts, with the guest or its neighbours pushed off each site. r²SCAN relaxed every atom, from each ideal site, keeping each start's symmetry, with each atomic plane's centre held sideways. The plane waves faded out smoothly about a cutoff of 450 eV, with Gaussian smearing of 0.2 eV, and energies are taken to zero width. It was relaxed on 4×4×1 k-points, and its energy is on 7×7×2. The DFT code's search for lower electronic states ran on each final structure, on the coarser mesh, and included magnetic ones. PBEsol and RPBE repeated the main sites as single points on r²SCAN's structures, at 300 and 300 eV. The structures were scaled by 0.993 for PBEsol and 1.008 for RPBE, which brings the pure host to that functional's own volume. There is no spin–orbit coupling, and no vibration or temperature. Neighbours are listed out to 3.33 Å, or to 1.22 times the nearest one's distance if that is more.", "known_errors": "These segregation energies haven't been checked against measurements. Wider or longer cells, or denser k-meshes, moved the energies of ten substitutional solutes in nonmagnetic elemental metals by 0.005 eV (5%) on average, and at most by 0.02. Larger cells weren't tried in compounds. A search with three times the starts and no symmetry changed one of 13 cases drawn at random, none of them an interstitial, by over 0.01 eV. That was Ni in TiN, by 0.06, which can leave its site in several directions. A metal's expansion is an estimate, corrected by the finer mesh's stress and a guessed stiffness, and can differ by 0.05 Å from its relaxed structure's.", "segregation_energy_on_the_site_nearest_the_fault's_middle_eV": {"r2SCAN": -0.968, "PBEsol": -0.937, "RPBE": -0.923}, "agreement": "The methods agree on the sign. They span 0.045, or 5% of their mean size.", "sites": [{"height_ang": -0.75, "segregation_energy_eV": {"r2SCAN": -0.968, "PBEsol": -0.937, "RPBE": -0.923}, "r2SCAN": {"without_the_guest": {"neighbours_ang": "2 Mo at 2.701, 3 Mo at 2.724, 2 Mo at 2.729, 1 Mo at 2.857, 3 Mo at 3.147", "bader_charge_e": -0.03}, "neighbours_ang": "2 Mo at 2.756, 2 Mo at 2.771, 1 Mo at 2.774, 1 Mo at 2.824, 1 Mo at 2.894, 1 Mo at 2.914, 2 Mo at 3.143, 1 Mo at 3.180", "move_off_the_site_ang": 0.03, "bader_charge_e": -0.5, "segregation_on_the_coarser_mesh_eV": -0.989}}, {"height_ang": -2.03, "segregation_energy_eV": {"r2SCAN": -0.463, "PBEsol": -0.422, "RPBE": -0.424}, "r2SCAN": {"without_the_guest": {"neighbours_ang": "1 Mo at 2.715, 4 Mo at 2.727, 2 Mo at 2.730, 1 Mo at 2.857, 1 Mo at 3.139, 4 Mo at 3.150", "bader_charge_e": 0.02}, "neighbours_ang": "2 Mo at 2.797, 1 Mo at 2.802, 3 Mo at 2.812, 1 Mo at 2.832, 1 Mo at 2.844, 2 Mo at 3.127, 1 Mo at 3.187, 2 Mo at 3.196", "move_off_the_site_ang": 0.08, "bader_charge_e": -0.51, "segregation_on_the_coarser_mesh_eV": -0.509}}, {"height_ang": -3.32, "segregation_energy_eV": {"r2SCAN": 0.013}, "r2SCAN": {"without_the_guest": {"neighbours_ang": "1 Mo at 2.715, 3 Mo at 2.722, 4 Mo at 2.730, 1 Mo at 3.139, 3 Mo at 3.145, 2 Mo at 3.152", "bader_charge_e": 0.01}, "neighbours_ang": "1 Mo at 2.784, 4 Mo at 2.794, 3 Mo at 2.799, 1 Mo at 3.118, 4 Mo at 3.150, 1 Mo at 3.154", "move_off_the_site_ang": 0.01, "bader_charge_e": -0.5, "segregation_on_the_coarser_mesh_eV": -0.031}}, {"height_ang": -9.74, "segregation_energy_eV": {"r2SCAN": -0.017}, "r2SCAN": {"without_the_guest": {"neighbours_ang": "7 Mo at 2.728, 1 Mo at 2.732, 5 Mo at 3.150, 1 Mo at 3.154", "bader_charge_e": 0.0}, "neighbours_ang": "8 Mo at 2.795, 5 Mo at 3.154, 1 Mo at 3.158", "move_off_the_site_ang": 0.0, "bader_charge_e": -0.51, "segregation_on_the_coarser_mesh_eV": -0.078}}, {"height_ang": -11.03, "role": "the reference", "stands_at_eV": 0.0, "r2SCAN": {"without_the_guest": {"neighbours_ang": "8 Mo at 2.729, 6 Mo at 3.150", "bader_charge_e": 0.0}, "neighbours_ang": "8 Mo at 2.794, 6 Mo at 3.153", "move_off_the_site_ang": 0.0, "bader_charge_e": -0.51}}], "relaxation_volume_at_the_reference_from_the_cell's_pressure_r2SCAN_ang3": 3.8, "clean_fault_r2SCAN": {"energy_mJ_per_m2": 1591, "expansion_along_the_normal_ang": 0.18, "volume_for_each_site_ang3": 15.77}, "perfect_crystal_r2SCAN": {"space_group": "Im-3m (229)", "unstrained_cell_to_which_the_indices_refer": {"a_ang": 3.151, "b_ang": 3.151, "c_ang": 3.151, "alpha": 90.0, "beta": 90.0, "gamma": 90.0}, "bulk_modulus_at_fixed_shape_and_sites_GPa": 272}, "structures_r2SCAN": {"about": "The atoms are those nearest the guest, in Å from it, with z along the fault's normal.", "cell_ang": [[0.0, -8.912, 0.0], [8.186, 4.456, 0.0], [0.646, -2.228, 22.051]], "at_a_height_of_-0.75_ang": ["Sb 0.000 0.000 0.000", "Mo -0.315 2.295 1.493", "Mo -0.322 -2.292 1.495", "Mo -0.938 -2.247 -1.317", "Mo -0.937 2.254 -1.316", "Mo 0.914 0.003 -2.620", "Mo 0.628 0.005 2.753", "Mo 2.894 0.009 -0.029", "Mo -2.914 -0.002 -0.029", "Mo 1.809 -2.215 -1.299", "Mo 1.809 2.223 -1.296", "Mo -1.848 0.004 -2.588", "Mo -2.121 0.003 2.798", "Mo 2.477 -2.263 1.501", "Mo 2.480 2.276 1.502", "Mo -3.011 2.254 1.490", "Mo -3.017 -2.247 1.493", "Mo 3.343 0.004 2.746", "Mo -0.038 -4.449 -0.059", "Mo -0.023 -2.229 -3.876", "Mo -3.664 -2.205 -1.308", "Mo -3.662 2.213 -1.307", "Mo -0.023 2.238 -3.875", "Mo 3.648 0.003 -2.594", "Mo -1.194 -2.227 4.055", "Mo -1.193 2.236 4.053", "Mo 1.536 -2.228 4.057", "Mo 1.539 2.235 4.057"], "at_the_reference": ["Sb 0.000 0.000 0.000", "Mo 2.793 0.000 0.003", "Mo -2.793 0.000 -0.003", "Mo 0.925 2.283 1.317", "Mo -0.925 -2.283 -1.317", "Mo 0.925 0.001 -2.637", "Mo -0.925 -0.001 2.637", "Mo 0.924 -2.285 1.319", "Mo -0.924 2.285 -1.319", "Mo 1.830 -2.222 -1.287", "Mo -1.830 2.222 1.287", "Mo 1.831 2.221 -1.287", "Mo -1.831 -2.221 1.287", "Mo 1.820 0.000 2.575", "Mo -1.820 0.000 -2.575", "Mo 3.634 -2.231 1.295", "Mo -3.634 2.231 -1.295", "Mo 0.000 -4.456 0.000", "Mo 3.634 2.232 1.297", "Mo -3.634 -2.232 -1.297", "Mo -3.652 0.001 2.586", "Mo 3.652 -0.001 -2.586", "Mo 0.000 -2.239 -3.876", "Mo 0.000 2.239 3.876", "Mo 0.001 2.238 -3.877", "Mo -0.001 -2.238 3.877"]}, "run_times": ["r²SCAN relaxation of the perfect crystal, in the DFT code (1 atoms): 13 s on 8 vCPUs (AMD EPYC).", "r²SCAN single points of the perfect crystal, in the DFT code, in which at least one calculation stopped for want of memory (17 atoms): 650 s on 8 vCPUs (AMD EPYC).", "r²SCAN relaxations and single points along a slip, in the DFT code, 2 runs (17 atoms): 301 to 2,166 s each on 16 vCPUs (AMD EPYC).", "a search of a guest's sites and forms on the learned potential PET-MAD (102 atoms): 37 s on 16 vCPUs (Intel Xeon).", "r²SCAN runs of the wide cell without a guest, in the DFT code, 2 runs (102 atoms): 128 to 820 s each on 16 vCPUs (AMD EPYC, Intel Xeon).", "r²SCAN relaxation and single point of a guest at one site, in the DFT code, 5 runs (102 atoms): 1,630 to 2,595 s each on 16 vCPUs (Intel Xeon, Intel Xeon 6975P-C).", "PBEsol search for the perfect crystal's volume, in the DFT code (1 atoms): 5 s on 8 vCPUs (AMD EPYC).", "PBEsol single points on r²SCAN's structures, in the DFT code, 3 runs (102 atoms): 474 to 644 s each on 16 vCPUs (AMD EPYC 9755, Intel Xeon 6975P-C).", "RPBE search for the perfect crystal's volume, in the DFT code (1 atoms): 6 s on 8 vCPUs (AMD EPYC).", "RPBE single points on r²SCAN's structures, in the DFT code, 3 runs (102 atoms): 544 to 585 s each on 16 vCPUs (Intel Xeon 6975P-C)."]}